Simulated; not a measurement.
{"material": "I4/mmm MoSi₂(001) on P3₁21 B₂O₃(01-11)", "family": "metals on semiconductors and insulators", "design": {"substrate": "B2O3", "film": "MoSi2", "fit": 1}, "method": "One abrupt interface between two stoichiometric slabs in vacuum, at 0 K, with the film strained to the substrate. Indices are on the axes of each space group's standard setting. Each crystal was relaxed beforehand in r²SCAN+rVV10 in VASP. The learned potential PET-MAD ranked its faces and endings, and with D3 chose the arrangement, and but for magnetic metals and some other magnets set the film's thinning and inner displacements and each slab's far face, which DFT holds as they are. r²SCAN+rVV10 in our DFT code (PAW, 480 eV, dipole correction) relaxed up to 6 Å on each side of the interface, and the same atoms of each slab alone, for up to three pairs of endings. The values are those of the pair with the highest work of separation less the cost of its two cuts, which is the potential's less what the bare slabs gain in DFT. Band edges are those of the unstrained bulk crystals in HSE06, plus any spin–orbit shift from r²SCAN in VASP, lined up by the atoms' potentials in each slab's middle, and followed to the interface along any field there.", "check_against_measurements": {"summary": "The barriers were compared with published measurements on 249 pairs, whatever face was measured and with a pair's two barriers related by its measured gap, and were 0.45 eV off for electrons and 0.53 for holes (root mean square), with the largest misses on wide gaps. Their differences between two substrates under one metal beat predicting none, though for electrons only narrowly without the gaps of over 5 eV, but those between two metals on one substrate didn't: they were 0.44 eV off against 0.38, though 70% of those measured at 0.2 eV or more had the right sign. The works were compared with those of 62 pairs, mostly from liquid drops on ceramics or glass and then raised by 28% (the median by which the solid metals' calculated surface energies exceed their liquids' measured surface tensions), and were 0.76 J/m² too high on average, most of all on nitrides, SiC and diamond, and their differences were worse than predicting none (1.04 against 0.54 J/m²). The dipole is unchecked. Where two metals' barriers were calculated to differ by 0.65 eV or more, the measured difference was typically a third of that, so a ranking of metals is the calculation's, and may not hold in real contacts. The 25 electron barriers that were calculated at 0.6 eV or less, with 1.5 eV or more for holes, were 0.5 eV too low on average. About a fifth of the library was added after this comparison: most of its magnets, ordered alloys and semimetals, every crystal of over 24 atoms, and those with Pr, Nd or a noble gas. Eleven electron barriers with those metals, seven of them Cr's, were then 0.77 eV off, or 0.43 without Cr on BN, which was 2.2 eV too low. Three more were stopped unfinished.", "properties": {"electron barrier": {"bar": "missed, with an error in a change of substrate of 0.63 eV, against a bar of 0.40 and 1.31 for predicting no change", "least_change_taken_as_resolved": "0.65 eV"}, "hole barrier": {"bar": "missed, with an error in a change of substrate of 0.80 eV, against a bar of 0.40 and 1.71 for predicting no change", "least_change_taken_as_resolved": "0.8 eV"}}, "failed": {"a barrier's change between two metals on one substrate": "an error of 0.44 eV, against a bar of 0.40 and 0.38 for predicting no change", "work of separation": "an error in a change of 1.04 J/m², against a bar of 0.45 and 0.54 for predicting no change"}}, "known_limit": "Against measurements of liquid metals on crystals with a gap, this method's works of separation did worse than predicting no change. They are those of ideal, clean faces, and can be many times the measured ones, above all on diamond, SiC and nitrides.", "warnings": ["Nothing tests how far the two crystals would react in time, or whether this interface could be grown. Other faces, endings or oxygen contents can give very different values."], "caution": "Some of these results are doubtful; see the notes after them.", "substrate": {"formula": "B2O3", "space_group": "P3_121", "lattice_lengths_A": [4.324, 4.324, 8.191], "face": "(01-11)", "cells_in_the_ending": 1, "outer_planes_before_relaxing": "BO₂, O at 0.6 Å, B₂O₂ at 1.1 Å, B₂O at 1.4 Å", "on_the_relaxed_bare_face": "each element's outermost atom lies at a depth of 0.0 Å for O and 0.5 Å for B", "hse06_gap_eV": 8.51, "r2scan_rvv10_gap_without_spin_orbit_coupling_eV": 7.38, "spin_orbit_coupling_included": false, "bare_ionisation_energy_eV": 9.69, "bare_electron_affinity_eV": 1.17}, "film": {"formula": "MoSi2", "space_group": "I4/mmm", "lattice_lengths_A": [3.198, 3.198, 7.817], "face": "(001)", "cells_in_the_ending": 1, "outer_planes_before_relaxing": "Si, Mo at 1.3 Å, Si at 2.6 Å", "on_the_relaxed_bare_face": "each element's outermost atom lies at a depth of 0.0 Å for Si and 1.3 Å for Mo", "note": "The lattice lengths are the unstrained crystal's, and the bare levels the strained film's.", "bare_work_function_eV": 4.66}, "fit": "8 cells of MoSi₂(001) on 2 of B₂O₃(01-11), with [110] along [2-1-10], in 77.9 Å² and 222 atoms; the film is strained by −0.4% and −4.4% in the plane and +1.4% along its normal", "values": {"electron_barrier_eV": 3.19, "hole_barrier_eV": 5.33, "work_of_separation_J_per_m2": 0.7, "shortest_distance_across_A": 1.68, "interface_dipole_eV": 0.3}, "standard_errors": {}, "definitions": {"electron_barrier_eV": "The substrate's conduction edge less the Fermi level.", "hole_barrier_eV": "The Fermi level less the substrate's valence edge.", "work_of_separation_J_per_m2": "The energy to part the interface into two relaxed slabs, with the film still strained.", "shortest_distance_across_A": "The shortest distance between an atom of the substrate and one of the film.", "interface_dipole_eV": "How far joining raises the film's levels against the substrate's, from where a common vacuum level puts them."}, "search": ["the learned potential PET-MAD, with D3's dispersion, relaxed 32 placings, and has a work of separation of 0.62 J/m² for this one", "B₂O₃ ends, before relaxing and in one cell of its face, in BO₂, O at 0.6 Å, B₂O₂ at 1.1 Å, B₂O at 1.4 Å", "MoSi₂ ends, before relaxing and in one cell of its face, in Si, Mo at 1.3 Å, Si at 2.6 Å"], "other_endings": [], "bonding": "shortest distance across 1.68 Å (Si–O, the film's atom first); contacts within 1.17 times their covalent radii and 0.7 Å of both atoms' shortest: Si–O 2.6 per nm² at 1.68–1.69 Å, Si–B 2.6 per nm² at 2.02–2.04 Å", "structure": {"cell_A": [[4.324, 0.0, 0.0], [0.0, 18.013, 0.0], [0.0, 0.0, 43.2]], "symbols": "O B O O B O B O B O B O O B O O B O O B O B O B O B O O B O O B O O B O B O B O B O O B O O B O O B O B O B O B O O B O O B O O B O B O B O B O O B O O B O O B O B O B O B O O B O O B O O B O B O B O B O O B O O B O O B O B O B O B O O B O O B O O B O B O B O B O O B O O B O O B O B O B O B O O B O Si Mo Si Si Mo Si Si Mo Si Si Mo Si Si Mo Si Si Mo Si Si Mo Si Si Mo Si Si Mo Si Si Mo Si Si Mo Si Si Mo Si Si Mo Si Si Mo Si Si Mo Si Si Mo Si Si Mo Si Si Mo Si Si Mo Si Si Mo Si Si Mo Si Si Mo Si Si Mo Si Si Mo Si", "substrate_atoms": 150, "positions_from_the_learned_potential_A": [[2.57, 7.68, 7.4], [1.99, 8.81, 7.85], [0.46, 1.02, 7.69], [4.03, 5.94, 7.93], [3.13, 6.85, 8.35], [1.55, 4.59, 8.24], [0.19, 4.74, 8.32], [0.89, 8.74, 8.68], [2.34, 3.56, 8.65], [3.71, 3.67, 8.64], [0.72, 1.62, 8.9], [1.83, 2.39, 9.11], [2.82, 7.08, 9.68], [3.35, 0.27, 9.91], [0.05, 1.18, 10.03], [0.15, 5.86, 10.83], [3.41, 6.72, 10.87], [0.48, 8.85, 10.99], [1.85, 4.43, 11.45], [0.81, 5.23, 11.84], [3.7, 3.11, 11.89], [2.34, 3.25, 11.93], [2.84, 7.16, 12.04], [0.17, 2.05, 12.23], [1.54, 2.2, 12.28], [2.96, 0.07, 12.3], [4.0, 0.86, 12.69], [0.52, 5.51, 13.15], [3.35, 7.59, 13.24], [0.1, 8.44, 13.3], [2.26, 4.31, 14.24], [1.19, 5.16, 14.3], [2.69, 7.24, 14.39], [4.0, 2.88, 14.85], [2.96, 3.67, 15.24], [1.54, 1.54, 15.26], [0.17, 1.7, 15.31], [0.65, 5.6, 15.47], [2.33, 0.49, 15.63], [3.7, 0.65, 15.69], [2.96, 7.52, 15.7], [4.0, 8.31, 16.1], [2.69, 3.95, 16.56], [1.19, 6.03, 16.65], [2.26, 6.89, 16.7], [0.1, 2.75, 17.65], [3.35, 3.6, 17.7], [0.52, 5.69, 17.8], [1.84, 1.32, 18.25], [0.79, 2.1, 18.66], [1.53, 8.97, 18.59], [2.31, 0.13, 18.7], [2.8, 4.06, 18.85], [2.33, 7.93, 18.95], [3.69, 8.08, 19.02], [0.81, 5.97, 19.09], [1.84, 6.77, 19.49], [0.52, 2.35, 19.99], [3.35, 4.52, 19.99], [0.12, 5.33, 20.09], [2.23, 1.27, 21.29], [1.13, 2.07, 21.19], [2.63, 4.2, 21.11], [1.83, 8.74, 21.62], [2.91, 0.71, 22.36], [3.68, 7.37, 21.9], [2.32, 7.52, 21.97], [0.51, 2.59, 22.32], [0.17, 6.34, 22.29], [1.53, 6.51, 22.42], [2.95, 4.44, 22.39], [4.01, 5.19, 22.81], [2.63, 0.99, 23.66], [1.05, 3.18, 23.41], [2.25, 3.84, 23.38], [0.41, 16.68, 7.4], [4.15, 17.82, 7.85], [2.63, 10.03, 7.69], [1.87, 14.94, 7.93], [0.97, 15.86, 8.35], [3.71, 13.59, 8.24], [2.35, 13.75, 8.32], [3.05, 17.75, 8.68], [0.18, 12.57, 8.65], [1.55, 12.68, 8.64], [2.88, 10.63, 8.9], [3.99, 11.4, 9.11], [0.66, 16.09, 9.68], [1.19, 9.28, 9.91], [2.21, 10.19, 10.03], [2.31, 14.87, 10.83], [1.25, 15.73, 10.87], [2.65, 17.85, 10.99], [4.01, 13.43, 11.45], [2.98, 14.23, 11.84], [1.54, 12.12, 11.89], [0.18, 12.26, 11.93], [0.68, 16.16, 12.04], [2.33, 11.05, 12.23], [3.7, 11.21, 12.28], [0.8, 9.08, 12.3], [1.84, 9.87, 12.69], [2.69, 14.51, 13.15], [1.19, 16.6, 13.24], [2.26, 17.45, 13.3], [0.1, 13.31, 14.24], [3.35, 14.17, 14.3], [0.52, 16.25, 14.39], [1.84, 11.89, 14.85], [0.8, 12.68, 15.24], [3.7, 10.55, 15.26], [2.33, 10.7, 15.31], [2.81, 14.6, 15.47], [0.17, 9.5, 15.63], [1.54, 9.65, 15.69], [0.8, 16.53, 15.7], [1.84, 17.32, 16.1], [0.52, 12.96, 16.56], [3.35, 15.04, 16.65], [0.1, 15.89, 16.7], [2.26, 11.76, 17.65], [1.19, 12.61, 17.7], [2.69, 14.69, 17.8], [4.0, 10.33, 18.25], [2.96, 11.12, 18.63], [3.68, 17.99, 18.67], [0.17, 9.13, 18.66], [0.66, 13.01, 18.92], [0.15, 16.94, 19.03], [1.51, 17.11, 19.11], [2.95, 14.95, 19.11], [3.97, 15.77, 19.52], [2.67, 11.39, 19.96], [1.24, 13.41, 20.1], [2.28, 14.31, 20.12], [0.13, 10.12, 20.84], [3.34, 10.91, 21.04], [0.67, 13.0, 21.3], [3.99, 17.94, 22.0], [0.69, 9.44, 21.88], [1.5, 16.52, 22.1], [0.14, 16.69, 22.19], [2.85, 11.09, 22.31], [2.32, 15.46, 22.41], [3.67, 15.61, 22.47], [1.01, 13.26, 22.61], [1.87, 14.28, 22.94], [0.18, 9.59, 23.14], [3.38, 10.37, 23.35], [0.55, 12.48, 23.64], [0.59, 3.33, 35.8], [2.75, 3.33, 34.5], [0.58, 3.33, 33.24], [2.75, 3.33, 31.93], [0.58, 3.33, 30.63], [2.74, 3.32, 29.33], [0.56, 3.33, 28.02], [2.72, 3.3, 26.78], [0.49, 3.24, 25.36], [0.59, 7.84, 35.8], [2.75, 7.84, 34.5], [0.58, 7.84, 33.24], [2.75, 7.84, 31.93], [0.58, 7.84, 30.63], [2.75, 7.85, 29.32], [0.59, 7.85, 28.0], [2.76, 7.86, 26.72], [0.59, 7.89, 25.47], [2.75, 5.59, 35.8], [0.58, 5.59, 34.5], [2.75, 5.58, 33.24], [0.58, 5.58, 31.93], [2.74, 5.59, 30.63], [0.58, 5.58, 29.32], [2.74, 5.58, 28.02], [0.58, 5.57, 26.75], [2.74, 5.53, 25.53], [0.59, 12.34, 35.8], [2.75, 12.34, 34.5], [0.58, 12.34, 33.24], [2.75, 12.34, 31.93], [0.58, 12.34, 30.63], [2.75, 12.34, 29.32], [0.6, 12.35, 28.01], [2.77, 12.35, 26.74], [0.63, 12.37, 25.32], [2.75, 10.09, 35.8], [0.58, 10.09, 34.5], [2.75, 10.09, 33.24], [0.58, 10.09, 31.93], [2.74, 10.09, 30.63], [0.59, 10.1, 29.32], [2.77, 10.1, 28.0], [0.61, 10.13, 26.74], [2.76, 10.18, 25.29], [0.59, 16.84, 35.8], [2.75, 16.84, 34.5], [0.58, 16.84, 33.24], [2.75, 16.84, 31.93], [0.58, 16.84, 30.63], [2.74, 16.85, 29.33], [0.58, 16.84, 28.01], [2.74, 16.84, 26.75], [0.58, 16.88, 25.47], [2.75, 14.59, 35.8], [0.58, 14.59, 34.5], [2.75, 14.59, 33.24], [0.58, 14.59, 31.93], [2.74, 14.59, 30.63], [0.58, 14.59, 29.33], [2.74, 14.6, 28.04], [0.58, 14.6, 26.77], [2.74, 14.56, 25.53], [2.75, 1.08, 35.8], [0.58, 1.08, 34.5], [2.75, 1.08, 33.24], [0.58, 1.08, 31.93], [2.74, 1.08, 30.63], [0.58, 1.08, 29.33], [2.74, 1.07, 28.02], [0.58, 1.07, 26.76], [2.74, 1.07, 25.33]], "relaxed_positions_A": [[2.57, 7.68, 7.4], [1.99, 8.81, 7.85], [0.46, 1.02, 7.69], [4.03, 5.94, 7.93], [3.13, 6.85, 8.35], [1.55, 4.59, 8.24], [0.19, 4.74, 8.32], [0.89, 8.74, 8.68], [2.34, 3.56, 8.65], [3.71, 3.67, 8.64], [0.72, 1.62, 8.9], [1.83, 2.39, 9.11], [2.82, 7.08, 9.68], [3.35, 0.27, 9.91], [0.05, 1.18, 10.03], [0.15, 5.86, 10.83], [3.41, 6.72, 10.87], [0.48, 8.85, 10.99], [1.85, 4.43, 11.45], [0.81, 5.23, 11.84], [3.7, 3.11, 11.89], [2.34, 3.25, 11.93], [2.84, 7.16, 12.04], [0.17, 2.05, 12.23], [1.54, 2.2, 12.28], [2.96, 0.07, 12.3], [4.0, 0.86, 12.69], [0.52, 5.51, 13.15], [3.35, 7.59, 13.24], [0.1, 8.44, 13.3], [2.26, 4.31, 14.24], [1.19, 5.16, 14.3], [2.69, 7.24, 14.39], [4.0, 2.88, 14.85], [2.96, 3.67, 15.24], [1.54, 1.54, 15.26], [0.17, 1.7, 15.31], [0.65, 5.6, 15.47], [2.33, 0.49, 15.63], [3.7, 0.65, 15.69], [2.96, 7.52, 15.7], [4.0, 8.31, 16.1], [2.69, 3.95, 16.56], [1.19, 6.03, 16.65], [2.26, 6.89, 16.7], [0.1, 2.75, 17.65], [3.35, 3.6, 17.7], [0.52, 5.69, 17.8], [1.84, 1.32, 18.25], [0.79, 2.11, 18.67], [1.54, 8.98, 18.63], [2.32, 0.14, 18.74], [2.8, 4.07, 18.84], [2.35, 7.93, 18.98], [3.71, 8.08, 19.04], [0.81, 5.97, 19.1], [1.85, 6.76, 19.49], [0.53, 2.37, 20.0], [3.36, 4.5, 20.0], [0.12, 5.33, 20.09], [2.23, 1.27, 21.29], [1.14, 2.09, 21.21], [2.65, 4.18, 21.11], [1.85, 8.74, 21.59], [2.91, 0.7, 22.37], [3.72, 7.39, 21.89], [2.35, 7.54, 21.97], [0.53, 2.62, 22.33], [0.2, 6.36, 22.31], [1.56, 6.52, 22.41], [2.96, 4.44, 22.4], [4.02, 5.21, 22.8], [2.58, 1.01, 23.65], [1.07, 3.2, 23.45], [2.28, 3.85, 23.39], [0.41, 16.68, 7.4], [4.15, 17.82, 7.85], [2.63, 10.03, 7.69], [1.87, 14.94, 7.93], [0.97, 15.86, 8.35], [3.71, 13.59, 8.24], [2.35, 13.75, 8.32], [3.05, 17.75, 8.68], [0.18, 12.57, 8.65], [1.55, 12.68, 8.64], [2.88, 10.63, 8.9], [3.99, 11.4, 9.11], [0.66, 16.09, 9.68], [1.19, 9.28, 9.91], [2.21, 10.19, 10.03], [2.31, 14.87, 10.83], [1.25, 15.73, 10.87], [2.65, 17.85, 10.99], [4.01, 13.43, 11.45], [2.98, 14.23, 11.84], [1.54, 12.12, 11.89], [0.18, 12.26, 11.93], [0.68, 16.16, 12.04], [2.33, 11.05, 12.23], [3.7, 11.21, 12.28], [0.8, 9.08, 12.3], [1.84, 9.87, 12.69], [2.69, 14.51, 13.15], [1.19, 16.6, 13.24], [2.26, 17.45, 13.3], [0.1, 13.31, 14.24], [3.35, 14.17, 14.3], [0.52, 16.25, 14.39], [1.84, 11.89, 14.85], [0.8, 12.68, 15.24], [3.7, 10.55, 15.26], [2.33, 10.7, 15.31], [2.81, 14.6, 15.47], [0.17, 9.5, 15.63], [1.54, 9.65, 15.69], [0.8, 16.53, 15.7], [1.84, 17.32, 16.1], [0.52, 12.96, 16.56], [3.35, 15.04, 16.65], [0.1, 15.89, 16.7], [2.26, 11.76, 17.65], [1.19, 12.61, 17.7], [2.69, 14.69, 17.8], [4.0, 10.33, 18.25], [2.97, 11.14, 18.64], [3.68, 18.01, 18.71], [0.18, 9.15, 18.71], [0.66, 13.02, 18.91], [0.15, 16.95, 19.06], [1.51, 17.11, 19.12], [2.95, 14.95, 19.12], [3.98, 15.77, 19.51], [2.69, 11.41, 19.96], [1.23, 13.41, 20.1], [2.28, 14.31, 20.12], [0.13, 10.12, 20.83], [3.35, 10.92, 21.05], [0.66, 12.99, 21.29], [4.0, 17.95, 22.03], [0.72, 9.46, 21.87], [1.53, 16.52, 22.13], [0.17, 16.7, 22.28], [2.85, 11.09, 22.32], [2.34, 15.46, 22.44], [3.7, 15.6, 22.47], [1.0, 13.27, 22.61], [1.88, 14.26, 22.91], [0.23, 9.62, 23.13], [3.4, 10.37, 23.36], [0.52, 12.51, 23.63], [0.57, 3.33, 35.8], [2.73, 3.33, 34.5], [0.56, 3.32, 33.25], [2.73, 3.32, 31.93], [0.56, 3.33, 30.64], [2.72, 3.3, 29.32], [0.54, 3.32, 28.02], [2.7, 3.26, 26.76], [0.48, 3.27, 25.38], [0.57, 7.83, 35.8], [2.73, 7.83, 34.5], [0.56, 7.83, 33.25], [2.73, 7.83, 31.93], [0.56, 7.83, 30.64], [2.73, 7.83, 29.3], [0.57, 7.85, 27.93], [2.74, 7.88, 26.51], [0.57, 8.03, 25.37], [2.73, 5.58, 35.8], [0.56, 5.58, 34.5], [2.73, 5.58, 33.25], [0.56, 5.58, 31.93], [2.72, 5.58, 30.64], [0.56, 5.58, 29.31], [2.72, 5.53, 28.01], [0.56, 5.52, 26.72], [2.71, 5.46, 25.53], [0.57, 12.33, 35.8], [2.73, 12.33, 34.5], [0.56, 12.33, 33.25], [2.73, 12.33, 31.93], [0.56, 12.33, 30.64], [2.73, 12.32, 29.32], [0.57, 12.38, 28.01], [2.74, 12.34, 26.72], [0.58, 12.41, 25.32], [2.73, 10.08, 35.8], [0.56, 10.08, 34.5], [2.73, 10.08, 33.25], [0.56, 10.08, 31.93], [2.72, 10.08, 30.64], [0.57, 10.09, 29.3], [2.74, 10.09, 27.97], [0.59, 10.16, 26.74], [2.74, 10.18, 25.28], [0.57, 16.84, 35.8], [2.73, 16.83, 34.5], [0.56, 16.83, 33.25], [2.73, 16.83, 31.93], [0.56, 16.83, 30.64], [2.72, 16.83, 29.31], [0.56, 16.85, 27.96], [2.72, 16.82, 26.71], [0.56, 16.94, 25.32], [2.73, 14.58, 35.8], [0.56, 14.58, 34.5], [2.73, 14.58, 33.25], [0.56, 14.58, 31.93], [2.72, 14.58, 30.64], [0.56, 14.6, 29.31], [2.72, 14.57, 28.02], [0.56, 14.61, 26.73], [2.72, 14.56, 25.51], [2.73, 1.07, 35.8], [0.56, 1.07, 34.5], [2.73, 1.07, 33.25], [0.56, 1.07, 31.93], [2.72, 1.07, 30.64], [0.56, 1.06, 29.32], [2.72, 1.04, 28.01], [0.56, 1.08, 26.72], [2.72, 0.97, 25.32]], "largest_force_eV_per_A": 0.194}, "notes_on_the_results": {"warnings": ["The joined cell has rearranged, moving an atom of B in B₂O₃ by 1.6 Å, and another search could end elsewhere.", "The crystals have begun to react or mix, and the values include that. These atoms have lost at least half of their shortest bonds to their own crystal, and are bonded to the other: 1 O of B₂O₃ (from B to Si)."]}, "run_times": ["structure search with the learned potential PET-MAD and D3 (222 atoms): 659 s on 16 vCPUs (Intel Xeon).", "r²SCAN+rVV10 potentials and edges of a bulk crystal in our DFT code (15 atoms): 5 s on 16 vCPUs (AMD EPYC).", "HSE06 band edges of a bulk crystal in our DFT code (15 atoms): 14 s on 16 vCPUs (AMD EPYC).", "r²SCAN+rVV10 relaxation of a slab in our DFT code, 3 runs (72 to 222 atoms): 90 to 1,171 s each on 16 vCPUs (AMD EPYC).", "r²SCAN+rVV10 single point of a slab in our DFT code, 3 runs (72 to 222 atoms): 52 to 236 s each on 16 vCPUs (AMD EPYC)."]}